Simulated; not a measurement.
{"series": "Selective deposition: MoO₂Cl₂ [dichlorodioxomolybdenum] on a layer of phenol on each surface", "what_changes": "the surface", "about": "These values are gathered from the members' own records, and the series may have further members that aren't given here. A pair of members is compared in the methods that have both. The methods disagree on it if two put it in opposite orders, each by more than any stated margin, and it's otherwise too close to tell if one is within that margin. Signs are counted likewise. A percentage is null where the mean size is within the margin. Agreement between methods doesn't show that they're right.", "quantities": [{"quantity": "the whole precursor's adsorption energy on the full layer, in eV", "methods_and_checks": ["Plane-wave PAW DFT on slabs in the DFT code. Learned potentials proposed the structures, r²SCAN+rVV10 converged them, and any other method is a single point on those. Energies have no zero-point terms. Each member has the fastest of its searched reactions, by transition-state theory at 250 °C and 10 Pa, so the sort can change along the series. A product can fall back until its by-product leaves, or until a further step uses it up, which is assumed to take a second. An H atom that splits off an arriving molecule on a metal is assumed not to return. The layer is one packing in a small periodic cell, on an ideal slab, and a missing molecule repeats in every cell. A real layer has a range of gaps, and boundaries and dirt, and can spread aside to make room. A co-reactant can also change it, as by hydrolysing a silane's remaining ligands. So these numbers don't say whether a real film grows. No barrier in a layer has been checked against a measurement. Forty cases on layers were searched again, from another seed and with twice the effort. In r²SCAN+rVV10, 76 bound states moved by 0.06 eV on average (5% of the binding), and three were lower by 0.2 to 0.9 eV. 126 reactions' tops moved by 0.15 eV (13% of their mean distance from the gas's level): 12 were lower by 0.2 to 1.3 eV, and 14 higher by 0.2 to 1.0. So the fastest rate at 250 °C moved over a hundredfold on 17 of 75 faces. Both searches share their potentials and their rules for sites, and can miss the same path. These are calculated steps on ideal slabs, and no forecast of whether or where a film grows, even where the methods agree. A rule that we built on such steps called 22 of 50 published cases of selective deposition rightly (44%), where always saying “no selectivity” gets 25."], "members": [{"member": "amorphous Al₂O₃ with 7.2 OH per nm²", "r²SCAN+rVV10": -0.59, "rev-vdW-DF2": -0.44, "optB88-vdW": -0.69, "HSE06-D3(BJ)": -0.7}, {"member": "amorphous SiO₂ with 4.1 OH per nm²", "r²SCAN+rVV10": -0.49, "rev-vdW-DF2": -0.39, "optB88-vdW": -0.61, "HSE06-D3(BJ)": -0.62}, {"member": "amorphous Si₃N₄ with 4.3 NH₂ and 4.3 NH per nm²", "r²SCAN+rVV10": -1.35, "rev-vdW-DF2": -1.19, "optB88-vdW": -1.4, "HSE06-D3(BJ)": -1.54}, {"member": "bare Mo(110)", "r²SCAN+rVV10": -1.08, "rev-vdW-DF2": -0.62, "optB88-vdW": -0.68}]}, {"quantity": "the energy of the fastest reaction's top on the full layer, from the reactants, in eV"}, {"quantity": "the whole precursor's adsorption energy on the layer with one molecule missing, in eV", "methods_and_checks": ["Plane-wave PAW DFT on slabs in the DFT code. Learned potentials proposed the structures, r²SCAN+rVV10 converged them, and any other method is a single point on those. Energies have no zero-point terms. Each member has the fastest of its searched reactions, by transition-state theory at 250 °C and 10 Pa, so the sort can change along the series. A product can fall back until its by-product leaves, or until a further step uses it up, which is assumed to take a second. An H atom that splits off an arriving molecule on a metal is assumed not to return. The layer is one packing in a small periodic cell, on an ideal slab, and a missing molecule repeats in every cell. A real layer has a range of gaps, and boundaries and dirt, and can spread aside to make room. A co-reactant can also change it, as by hydrolysing a silane's remaining ligands. So these numbers don't say whether a real film grows. No barrier in a layer has been checked against a measurement. Forty cases on layers were searched again, from another seed and with twice the effort. In r²SCAN+rVV10, 76 bound states moved by 0.06 eV on average (5% of the binding), and three were lower by 0.2 to 0.9 eV. 126 reactions' tops moved by 0.15 eV (13% of their mean distance from the gas's level): 12 were lower by 0.2 to 1.3 eV, and 14 higher by 0.2 to 1.0. So the fastest rate at 250 °C moved over a hundredfold on 17 of 75 faces. Both searches share their potentials and their rules for sites, and can miss the same path. These are calculated steps on ideal slabs, and no forecast of whether or where a film grows, even where the methods agree. A rule that we built on such steps called 22 of 50 published cases of selective deposition rightly (44%), where always saying “no selectivity” gets 25."], "members": [{"member": "amorphous Al₂O₃ with 7.2 OH per nm²", "r²SCAN+rVV10": -1.07, "rev-vdW-DF2": -1.03, "optB88-vdW": -1.25, "HSE06-D3(BJ)": -1.15}, {"member": "amorphous SiO₂ with 4.1 OH per nm²", "r²SCAN+rVV10": -0.58, "rev-vdW-DF2": -0.43, "optB88-vdW": -0.66, "HSE06-D3(BJ)": -0.66, "ωB97M-V": -0.6}, {"member": "amorphous Si₃N₄ with 4.3 NH₂ and 4.3 NH per nm²", "r²SCAN+rVV10": -1.45, "rev-vdW-DF2": -1.27, "optB88-vdW": -1.48, "HSE06-D3(BJ)": -1.71}, {"member": "bare Mo(110)", "r²SCAN+rVV10": -5.13, "rev-vdW-DF2": -4.65, "optB88-vdW": -4.66}]}, {"quantity": "the energy of the fastest reaction's top on the layer with one molecule missing, from the reactants, in eV"}]}